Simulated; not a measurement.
{"formula": "CaIr2AlSi", "space_group": "P4/nmm", "property": "plasma frequency and Fermi velocity", "method": {"name": "r²SCAN", "program": "The DFT code and BoltzTraP2 26.3.1", "known_error": "In our tests on 28 metals, its plasma frequencies missed the measured ones by 13% in the median and were mostly too high, most of all in the magnets Fe and FeSn, at 1.7 and 2.6 times the measured."}, "notes": ["BoltzTraP2 interpolated the bands from 135 irreducible k-points. The sums over the Fermi surface are at 300 K, without spin–orbit coupling. The plasma frequency is Drude's, unscreened. All electrons are taken to have one mean free path λ, which isn't calculated. Correlations that make electrons heavier are left out."], "structure": {"origin_choice": 2, "cell": {"a": 4.099, "c": 10.237}, "sites": [["Ca", "2c", 0.25, 0.25, 0.2449], ["Ir", "2a", 0.75, 0.25, 0], ["Ir", "2c", 0.25, 0.25, 0.644], ["Al", "2b", 0.75, 0.25, 0.5], ["Si", "2c", 0.25, 0.25, 0.8784]], "relaxed_in": "r²SCAN", "starting_structure": "a guess, made by putting other elements into another crystal's structure, and relaxing or resizing it with learned potentials"}, "values": {"plasma_frequency_eV": 4.27, "rms_fermi_velocity_1e5_m_per_s": 6.35, "resistivity_times_mean_free_path_1e-16_ohm_m2": 17.7, "lowest_plasma_frequency_eV": 4.2, "highest_plasma_frequency_eV": 4.41, "resistivity_times_mean_free_path_along_best_axis_1e-16_ohm_m2": 17.4, "resistivity_times_mean_free_path_along_worst_axis_1e-16_ohm_m2": 18.3}, "ground_state": {"method": "r²SCAN", "program": "dft", "energy_above_hull_meV_per_atom": 0, "magnetic_order": "none"}, "notes_on_the_results": {"notes": ["The plasma frequency is 4.20 eV in the ab plane and 4.41 along c, with a root mean square of 4.27. On their own k-mesh, these sums have 0.30 states per eV and atom at the Fermi level.", "The resistivity times λ is 17.4 × 10⁻¹⁶ Ω m² in the ab plane and 18.3 along c, with a harmonic mean of 17.7."]}, "run_times": {"this_property": ["r²SCAN single point with band energies (10 atoms, 256 k-points, bands at 56 k-points): 17 s on 4 vCPUs (AMD EPYC).", "r²SCAN single point with band energies, 2 runs (10 atoms, 256 k-points): 10 s (bands at 135 k-points) and 15 s (bands at 320 k-points) on 16 vCPUs (AMD EPYC).", "BoltzTraP2, band interpolation and Boltzmann transport, 2 runs (10 atoms, 9 bands): 5 s (56 irreducible k-points) and 5 s (135 irreducible k-points) on 4 vCPUs (Intel Xeon).", "Together these used 8.5 vCPU-minutes."]}}